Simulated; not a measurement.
{"property": "segregation of a dopant, solute or vacancy to a planar fault", "host": "Si", "host_structure": "hexagonal-diamond", "fault": "I3 (T2) stacking fault on (0 0 0 1)", "guest": "Hf on a site of Si, neutral", "series": ["Guests on sites of Si at the I3 (T2) stacking fault on (0 0 0 1) in hexagonal-diamond Si"], "definition": "A segregation energy is that of the cell with the guest at a site, less that with it at the reference, 14.6 Å from the fault's middle. A negative one means that the fault binds the guest. The record is for this charge alone, which needn't be the stable one.", "method": "r²SCAN in VASP 6.6.1, with plane waves and PAW, in a fixed periodic cell of 240 sites, in which the faults lie 32 Å apart and the guest 13.3 Å from its images. The learned potential PET-MAD, which knows no charge, relaxed 24 starts, with the guest or its neighbours pushed off each site. r²SCAN relaxed every atom, from each ideal site and from a form off it, and from six pushes of the guest or a neighbour, shaken and without symmetry. It took the PAW files Si and Hf_sv_GW, and our own optimiser moved the atoms. Any Bader charges are critic2's, on VASP's grid, and any moments are within the PAW spheres. The plane waves had a cutoff of 390 eV, with Gaussian smearing of 0.01 eV, and energies are taken to zero width. The k-mesh was 2×2×1, shifted off Γ. Each final structure was run with and without spin, unless it had closed shells and a gap of over 0.4 eV, and the lower state kept. HSE06 and PBEsol repeated the main sites as single points on r²SCAN's structures, at 390 and 390 eV. The structures were scaled by 0.999 for PBEsol, which brings the pure host to that functional's own volume. HSE06 began from r²SCAN's spin, at the one k-point (¼, ¼, ¼) and with a coarser grid for the orbitals, and its energies add r²SCAN's change from those to its own mesh and grid. There is no spin–orbit coupling, and no vibration or temperature. Neighbours are listed out to 2.87 Å, or to 1.22 times the nearest one's distance if that is more. The clean fault's and the perfect crystal's values are from smaller cells, with their own meshes and cutoffs.", "known_errors": "No segregation energy has been checked against a measurement. Wider or longer cells moved ten guests' energies by 0.003 eV (3%) on average, and at most by 0.019. A search with about three times the starts, and harder shakes, changed one of 32 cases drawn at random by over 0.01 eV: an interstitial H, by 0.08. None of those guests had a lone pair. Any checks and tests that are quoted were made in another program, our DFT code, on like cells. On 33 cases in semiconductors, the two programs' segregation energies differed on average by 0.005 eV (2%) in r²SCAN and 0.004 (2%) in HSE06, and at most by 0.04 of 1.5 eV.", "doubts": ["Some of these results are doubtful; see the notes after them."], "segregation_energy_on_the_site_nearest_the_fault's_middle_eV": {"r2SCAN": 0.322, "HSE06": 0.236, "PBEsol": 0.626}, "agreement": "The methods agree on the sign. They span 0.39, or 99% of their mean size.", "lowest_site_near_the_fault": {"height_ang": -1.98, "segregation_energy_eV": {"r2SCAN": -0.03, "HSE06": -0.025, "PBEsol": -0.034}}, "sites": [{"height_ang": -1.19, "segregation_energy_eV": {"r2SCAN": 0.322, "HSE06": 0.236, "PBEsol": 0.626}, "r2SCAN": {"without_the_guest": {"stacking": "hexagonal", "neighbours_ang": "3 Si at 2.349, 1 Si at 2.372"}, "neighbours_ang": "1 Si at 2.573, 3 Si at 2.580", "move_off_the_site_ang": 0.04, "bader_charge_e": 1.5, "gap_on_a_mesh_that_misses_the_band_edges_eV": 0.9}}, {"height_ang": -1.98, "segregation_energy_eV": {"r2SCAN": -0.03, "HSE06": -0.025, "PBEsol": -0.034}, "r2SCAN": {"without_the_guest": {"stacking": "cubic", "neighbours_ang": "4 Si at 2.350"}, "neighbours_ang": "3 Si at 2.531, 1 Si at 2.837, 1 Si at 2.926, 3 Si at 3.081", "move_off_the_site_ang": 1.02, "bader_charge_e": 1.4, "gap_on_a_mesh_that_misses_the_band_edges_eV": 0.87}}, {"height_ang": -4.33, "segregation_energy_eV": {"r2SCAN": -0.024}, "r2SCAN": {"without_the_guest": {"stacking": "cubic", "neighbours_ang": "4 Si at 2.350"}, "neighbours_ang": "3 Si at 2.530, 1 Si at 2.839, 1 Si at 2.923, 3 Si at 3.084", "move_off_the_site_ang": 1.02, "bader_charge_e": 1.4, "gap_on_a_mesh_that_misses_the_band_edges_eV": 0.94}}, {"height_ang": -5.13, "segregation_energy_eV": {"r2SCAN": 0.317}, "r2SCAN": {"without_the_guest": {"stacking": "hexagonal", "neighbours_ang": "3 Si at 2.349, 1 Si at 2.371"}, "neighbours_ang": "1 Si at 2.566, 3 Si at 2.579", "move_off_the_site_ang": 0.02, "bader_charge_e": 1.5, "gap_on_a_mesh_that_misses_the_band_edges_eV": 0.91}}, {"height_ang": -13.83, "segregation_energy_eV": {"r2SCAN": 0.001}, "r2SCAN": {"without_the_guest": {"stacking": "hexagonal", "neighbours_ang": "3 Si at 2.351, 1 Si at 2.369"}, "neighbours_ang": "3 Si at 2.532, 1 Si at 2.821, 1 Si at 2.986, 3 Si at 3.077", "move_off_the_site_ang": 1.04, "bader_charge_e": 1.4, "gap_on_a_mesh_that_misses_the_band_edges_eV": 0.9}}, {"height_ang": 14.63, "role": "the reference", "stands_at_eV": 0.0, "r2SCAN": {"without_the_guest": {"stacking": "hexagonal", "neighbours_ang": "3 Si at 2.351, 1 Si at 2.369"}, "neighbours_ang": "3 Si at 2.532, 1 Si at 2.819, 1 Si at 2.987, 3 Si at 3.076", "move_off_the_site_ang": 1.04, "bader_charge_e": 1.4, "gap_on_a_mesh_that_misses_the_band_edges_eV": 0.87}}], "change_in_the_fault's_energy_for_each_percent_of_those_sites_mJ_per_m2": {"about": "It's an estimate for dilute guests spread at random, with no segregation. One part sums the energies on the 8 atomic planes of Si nearest the fault, and is uncertain by about 0.5, from the reference alone. The other is from the fault's own stress, as each per cent changes the lattice by +0.082%, taken as alike along all axes.", "r2SCAN": 13.8, "its_parts": {"from_the_sites": 14.8, "from_the_lattice": -1.0}}, "relaxation_volume_at_the_reference_from_the_cell's_pressure_r2SCAN_ang3": 4.9, "clean_fault_r2SCAN": {"energy_mJ_per_m2": -84.4, "expansion_along_the_normal_ang": -0.052, "volume_for_each_site_ang3": 20.08}, "perfect_crystal_r2SCAN": {"space_group": "P6_3/mmc (194)", "unstrained_cell_to_which_the_indices_refer": {"a_ang": 3.829, "b_ang": 3.829, "c_ang": 6.337, "alpha": 90.0, "beta": 90.0, "gamma": 120.0}, "bulk_modulus_at_fixed_shape_and_sites_GPa": 97, "unstrained_gap_on_its_own_denser_mesh_eV": 0.62}, "structures_r2SCAN": {"about": "The atoms are those nearest the guest, in Å from it, with z along the fault's normal.", "cell_ang": [[11.487, -6.632, 0.0], [0.0, 13.264, 0.0], [0.0, 0.0, 31.632]], "at_a_height_of_-1.19_ang": ["Hf 0.000 0.000 0.000", "Si 0.004 -0.001 2.573", "Si -2.087 -1.207 -0.919", "Si 0.004 2.412 -0.917", "Si 2.090 -1.205 -0.916", "Si -3.873 0.000 -0.033", "Si -1.935 3.356 -0.033", "Si -1.935 -3.357 -0.033", "Si 1.942 3.355 -0.032", "Si 1.940 -3.357 -0.032", "Si 3.878 0.001 -0.032", "Si -1.944 -1.125 3.184", "Si 0.003 2.249 3.184", "Si 1.951 -1.125 3.184", "Si 0.002 2.241 -3.240", "Si -1.940 -1.122 -3.241", "Si 1.943 -1.122 -3.239"], "at_the_reference": ["Hf 0.000 0.000 0.000", "Si 2.177 -1.255 0.301", "Si -2.177 -1.257 0.299", "Si 0.001 2.514 0.299", "Si 0.001 0.000 -2.819", "Si 0.001 0.001 2.987", "Si -1.980 -1.143 -2.057", "Si 1.982 -1.143 -2.056", "Si 0.001 2.288 -2.057", "Si -3.935 0.025 1.073", "Si -1.946 -3.420 1.073", "Si 1.990 3.397 1.073", "Si 3.937 0.025 1.073", "Si 1.949 -3.420 1.073", "Si -1.987 3.398 1.073"]}, "notes_on_the_results": {"doubts": ["The lowest form found isn't the same at every site, so a lower one may have been missed at some.", "The guest or a neighbour lies off its site at the reference, and some sites have another form or direction, which feels its images differently. In five such cases, our DFT code's r²SCAN energies in a cell with twice the sites differed by 0.01 to 0.04 eV (2 to 28%) at the main site, and by up to 0.09 eV at others."]}, "run_times": ["r²SCAN relaxation of the perfect crystal, in VASP (4 atoms): 144 s on 16 vCPUs (AMD EPYC).", "r²SCAN relaxation of a fault, with single points of it and of the perfect crystal, in VASP (20 atoms): 182 s on 32 vCPUs (AMD EPYC).", "a search of a guest's sites and forms on the learned potential PET-MAD (240 atoms): 170 s on 16 vCPUs (AMD EPYC).", "r²SCAN runs of the wide cell without a guest, in VASP, 2 runs (240 atoms): 985 to 2,358 s each on 32 vCPUs (AMD EPYC).", "r²SCAN relaxation and single point of a guest at one site, in VASP, 48 runs (240 atoms): 1,919 to 10,623 s each on 32 vCPUs (AMD EPYC, Intel Xeon).", "HSE06 single points on r²SCAN's structures, in VASP, 3 runs (240 atoms): 3,512 to 4,995 s each on 32 vCPUs (AMD EPYC).", "PBEsol search for the perfect crystal's volume, in VASP (4 atoms): 27 s on 16 vCPUs (AMD EPYC).", "PBEsol single points on r²SCAN's structures, in VASP, 3 runs (240 atoms): 443 to 1,085 s each on 32 vCPUs (AMD EPYC, Intel Xeon)."]}